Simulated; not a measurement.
{"formula": "CoPTe", "space_group": "Pmn2_1", "property": "plasma frequency and Fermi velocity", "method": {"name": "r²SCAN", "program": "The DFT code and BoltzTraP2 26.3.1", "known_error": "In our tests on 28 metals, its plasma frequencies missed the measured ones by 13% in the median and were mostly too high, most of all in the magnets Fe and FeSn, at 1.7 and 2.6 times the measured."}, "notes": ["BoltzTraP2 interpolated the bands from 330 irreducible k-points. The sums over the Fermi surface are at 300 K, without spin–orbit coupling. The plasma frequency is Drude's, unscreened. All electrons are taken to have one mean free path λ, which isn't calculated. Correlations that make electrons heavier are left out."], "caution": "Some of these results are doubtful; see the notes after them.", "structure": {"cell": {"a": 3.65, "b": 4.8, "c": 5.838}, "sites": [["Co", "2a", 0, 0.2837, 0], ["P", "2a", 0, 0.4691, 0.3599], ["Te", "2a", 0, 0.0434, 0.6203]], "relaxed_in": "r²SCAN", "starting_structure": "a guess, made by putting other elements into a known structure and scaling its cell"}, "values": {"plasma_frequency_eV": 1.28, "rms_fermi_velocity_1e5_m_per_s": 3.31, "resistivity_times_mean_free_path_1e-16_ohm_m2": 107, "lowest_plasma_frequency_eV": 1.15, "highest_plasma_frequency_eV": 1.47, "resistivity_times_mean_free_path_along_best_axis_1e-16_ohm_m2": 92.0, "resistivity_times_mean_free_path_along_worst_axis_1e-16_ohm_m2": 118}, "ground_state": {"method": "r²SCAN", "program": "dft", "energy_above_hull_meV_per_atom": 103, "magnetic_order": "none"}, "notes_on_the_results": {"notes": ["The plasma frequency is 1.47 eV along a, 1.21 along b and 1.15 along c, with a root mean square of 1.28. On their own k-mesh, these sums have 0.098 states per eV and atom at the Fermi level.", "The resistivity times λ is 92.0 × 10⁻¹⁶ Ω m² along a, 116 along b and 118 along c, with a harmonic mean of 107.", "In this method it has few carriers, whose number rests on a slight overlap of the bands, so these figures are only rough.", "The remaining notes are on the crystal's structure and ground state.", "Another structure of this formula, one built by analogy with a form of CoPSe, in space group Pbca, lies 48 meV per atom below the crystal."]}, "run_times": {"this_property": ["r²SCAN single point with band energies (6 atoms, 420 k-points, bands at 140 k-points): 39 s on 4 vCPUs (AMD EPYC).", "r²SCAN single point with band energies, 2 runs (6 atoms, 420 k-points): 14 s (bands at 330 k-points) and 15 s (bands at 320 k-points) on 16 vCPUs (AMD EPYC).", "BoltzTraP2, band interpolation and Boltzmann transport, 2 runs (6 atoms, 4 bands): 3 s (140 irreducible k-points) and 3 s (330 irreducible k-points) on 4 vCPUs (AMD EPYC).", "Together these used 11 vCPU-minutes."]}}